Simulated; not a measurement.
{"formula": "Fr4RuO4", "space_group": "I4/m", "property": "magnetic ground state among collinear orders", "method": {"name": "r²SCAN+rVV10", "program": "dft", "known_error": "On insulators without a U in our tests, it told rightly whether a magnet has a net moment or is an antiferromagnet in 124 of 135, missed measured ordered moments by 0.4 μB on average, and gave an order to 9 of 22 that really have none."}, "notes": ["The moments are spins alone, and a site's is that within a sphere whose radius is about 0.4 of its atom's shortest bond. That holds only a third to three quarters of a 4d or 5d ion's spin.", "The values with spin–orbit coupling rest on a further run, with no atom moved and the spins started along c. All the others leave it out.", "Nearly all the compounds of Fr from which the hull is built are copies of like elements' compounds, so a missing competing phase is likelier than usual.", "Without a U, the gap in r²SCAN+rVV10 of a compound with moments on an open d shell can be several times too narrow.", "The magnetic orders were compared without spin–orbit coupling, which is strong on Ru, and can change which is lowest."], "caution": "Some of these results are doubtful; see the notes after them.", "structure": {"cell": {"a": 8.742, "c": 5.991}, "sites": [["Fr", "8h", 0.2017, 0.3927, 0], ["Ru", "2a", 0, 0, 0], ["O", "8h", 0.0667, 0.7934, 0]], "relaxed_in": "r²SCAN+rVV10", "starting_structure": "a guess, made by putting other elements into another crystal's structure, with its cell estimated from like compounds, by learned potentials and a fit to DFT's volumes"}, "values": {"magnetic_order": "antiferromagnetic", "kind_of_order_is_decided_in_this_method": true, "net_moment_μB_per_formula_unit": 0.0, "site_moments_μB": {"Ru": [1.02, -1.02], "O": [0.13, -0.13]}, "with_spin_orbit": {"sizes_of_spin_moments_μB": {"Ru": 1.01}}, "without_it_on_the_same_k_points": {"sizes_of_spin_moments_μB": {"Ru": 1.02}}, "list_of_orders": [{"order": "the ground state's order (spins opposed in all of the Ru–Ru pairs at 5.99 Å and half at 6.87 Å)", "energy_meV_per_magnetic_atom": -9.0}, {"order": "spins opposed in none of the Ru–Ru pairs at 5.99 Å and all at 6.87 Å", "energy_meV_per_magnetic_atom": -1.9}, {"order": "spins opposed in none of the Ru–Ru pairs at 5.99 Å and half at 6.87 Å", "energy_meV_per_magnetic_atom": -1.1}, {"order": "parallel spins", "energy_meV_per_magnetic_atom": 0}]}, "ground_state": {"method": "r²SCAN+rVV10", "program": "dft", "energy_above_hull_meV_per_atom": 0}, "notes_on_the_results": {"notes": ["By their coarse meshes of k-points, the list's energies can be several meV off.", "Spins are opposed in all of the Ru–Ru pairs at 5.99 Å and in half at 6.87 Å. The spins form alternating (101) layers, 4.9 Å apart.", "This is the lowest state found from five collinear starts. The list's distances and energies, per Ru, are from rougher runs with fewer k-points, on the structure relaxed from parallel spins. With the full k-points, and relaxed only where that promised a gain, this state lies 9.0 meV per Ru below parallel spins. Relaxing this order promised next to no gain, so its structure is the one to which the parallel start relaxed. The list leaves out the state without moments, which lies at +759."]}}